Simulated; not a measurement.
{"formula": "RaGdCuS3", "space_group": "Cmcm", "property": "orbital make-up of the electronic states", "method": {"name": "r²SCAN, with Löwdin's projections of the states", "program": "our DFT code", "known_error": "In our tests on 61 crystals, our DFT code and VASP agreed within 0.05 eV on a centre and 1 point on a share nine times in ten, but another choice of orbitals often changes a share by 10 to 60% of itself, and typically moves a centre by 0.1 eV, or by 0.3 for an early metal's d and 0.7 for a metal's p."}, "notes": ["Our DFT code projects the states on free atoms' orbitals, made orthogonal by Löwdin's method, and our own script averages over energy, so counts and shares are approximate.", "A shell's centre is the mean energy of the middle 80% of its filled states, over all its element's atoms, and its marks are the means around their 10% and 90% points. Its count includes its share of the bonds, so a formally empty shell has one too.", "r²SCAN puts Gd's filled 4f states about 3 eV too high, and its empty ones too low.", "Energies are from the valence-band top, and states are counted down to −12 eV, or −17 for Gd 5d and S 3p. A shell may have gaps between its marks, so its centre is a mean and needn't be a level. Weight in a distant band can pull a mark far out, and the centre too.", "The shares of the highest filled and the lowest empty state are means over any states that are degenerate with them. Those within 0.3 eV can differ, since a flatter band nearby can outweigh that state.", "The rest of the states lies in shells that aren't named, such as most elements' outer s, or in no orbital, as between the atoms. Most metals' empty p shells aren't projected on, so their neighbours' counts and shares take in part of that weight.", "The empty d shell of Ra is projected on for the shares, and not for the counts.", "The d shells of Ra and Gd are wide enough to take in part of the neighbours' states, so their weight in the filled states can be too high.", "These states are calculated without spin–orbit coupling, which would split Gd 4f.", "The remaining notes are on the crystal's structure and ground state.", "Rough estimates, from structures that learned potentials relaxed, put some other structures of this formula higher, and DFT didn't calculate them.", "Nearly all the compounds of Ra from which the hull is built are copies of like elements' compounds, so a missing competing phase is likelier than usual.", "The gap in r²SCAN is typically 20 to 30% too narrow, by our tests.", "r²SCAN can choose the wrong magnetic order, or give one to a crystal that really has none."], "structure": {"cell": {"a": 4.072, "b": 13.861, "c": 10.363}, "sites": [["Ra", "4c", 0, 0.2576, 0.25], ["Gd", "4a", 0, 0, 0], ["Cu", "4c", 0, 0.5339, 0.25], ["S", "4c", 0, 0.9389, 0.25], ["S", "8f", 0, 0.3709, 0.5643]], "relaxed_in": "r²SCAN", "starting_structure": "a guess, made by putting other elements into another crystal's structure, with its cell estimated from like compounds, by learned potentials and a fit to DFT's volumes"}, "values": {"filled_shells": {"Gd 5d": {"electrons_per_atom": 1.9, "centre_eV": null, "lower_mark_eV": null, "upper_mark_eV": -1.0}, "Gd 4f": {"electrons_per_atom": 7.1, "centre_eV": -4.56, "lower_mark_eV": -4.6, "upper_mark_eV": -4.4}, "Cu 3d": {"electrons_per_atom": 9.7, "centre_eV": -1.64, "lower_mark_eV": -3.2, "upper_mark_eV": -0.5}, "S 3p": {"electrons_per_atom": 5.0, "centre_eV": -2.69, "lower_mark_eV": -4.2, "upper_mark_eV": -0.7}}, "shares_within_0.3_eV_of_the_valence_band_top_percent": {"S 3p": 47, "Cu 3d": 45, "Gd 4f": 2, "Ra 6d": 2, "Gd 5d": 2, "the rest": 3}, "shares_within_0.3_eV_of_the_conduction_band_bottom_percent": {"Gd 5d": 45, "Ra 6d": 37, "S 3p": 5, "Cu 3d": 4, "Gd 4f": 2, "the rest": 6}, "shares_of_the_highest_filled_state_percent": {"S 3p": 54, "Cu 3d": 42, "Gd 4f": 2, "Ra 6d": 1, "the rest": 1}, "shares_of_the_lowest_empty_state_percent": {"Gd 5d": 44, "Ra 6d": 40, "Cu 3d": 6, "S 3p": 4, "the rest": 7}}, "ground_state": {"method": "r²SCAN", "program": "our DFT code", "energy_above_hull_meV_per_atom": 0, "magnetic_order": "antiferromagnetic"}, "notes_on_the_results": {"notes": ["Part of Gd 5d lies far down, among the s bands, which pull its lower mark down to −12.4 eV, and can pull its centre too, which comes out at −3.96 eV, so neither is given as a value."]}, "run_times": {"this_property": ["Our DFT code, r²SCAN single point with density of states, 2 runs (24 atoms, 48 k-points, 336-point k-mesh for the density of states, spin-polarised): 5.4 to 5.6 min each on 16 vCPUs (Intel Xeon).", "Of these, the runs added for the analysis of the shells (methods run: r²SCAN) used 86 vCPU-minutes.", "Of these, the runs added for the analysis of the band edges (methods run: r²SCAN) used 90 vCPU-minutes.", "A calculation may also rest on runs that weren't added for it."]}}